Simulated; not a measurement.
{"title": "Diffusion of Nb through Ni₃Si, as an interstitial", "series": ["Guests in Ni₃Si, between the sites", "Nb in silicides, between the sites"], "method": "Plane-wave PAW DFT in our DFT code, in a neutral periodic cell of the ideal crystal, of fixed size, at 0 K, with no zero-point energy or spin–orbit coupling. The learned potential PET-MAD-S 1.6 proposed starting structures, and gives none of the values. r²SCAN relaxed them with quicker settings: a 2×2×2 k-mesh, a smearing of 0.2 eV, coarser grids, larger cores for a host's late metals, and plane waves that fade out around 390 eV. r²SCAN's energies are single points at those structures, on a 7×7×7 mesh (interpolated from a coarser one) with that cutoff at 510 eV and a search for lower electronic and magnetic states, and are extrapolated from a smearing of 0.1 eV to none. PBEsol, RPBE and optB86b-vdW gave single points on the coarse mesh, with spin only where r²SCAN has moments and with those structures stretched to each one's own lattice, and take r²SCAN's correction for the mesh.", "search": "The potential found 15 forms and tried 114 paths between them. r²SCAN then made 26 relaxations, screened the saddles that could matter by single points, and made 12 climbing-image elastic bands, from bent starts. No saddle's vibrations were calculated. The search lets the guest push out a host atom that stays near, but adds no other defect to the ideal crystal. This is diffusion through the perfect lattice, while in a real film grain boundaries are often much faster.", "definitions": "The migration barrier is the highest saddle of the lowest path found on which the guest can travel without end, over the defect's lowest form. The highest saddle over the guest's own element is the solution energy plus the barrier. The guest comes from body-centred cubic Nb. A relaxation volume is by how much the defect would swell a free crystal, and directions are on the conventional cell's three axes.", "known_errors": "Interstitials' barriers in compounds haven't been checked against measurements. In tests, a final mesh 1.6 times as dense moved 9 barriers by 0.01 eV on average (0.4% of their size, and 0.03 eV at most), and 21 vacancies' formation energies by 0.03 eV on average (1.4% of their size, and 0.13 eV at most). Cells of twice the size moved 14 barriers by 0.09 eV on average (3.0% of their size, and 0.39 eV at most), and 12 vacancies' formation energies by 0.07 eV on average (2.3% of their size, and 0.29 eV at most). VASP in our DFT code's place moved 7 barriers by 0.01 eV on average (0.3% of their size, and 0.02 eV at most), and 4 vacancies' formation energies by 0.01 eV on average (0.3% of their size, and 0.02 eV at most). The search can miss a lower path or form. Of 53 routes that a test searched again, twice as hard and with other potentials, 4 ended with a saddle or a resting form over 0.1 eV lower, and 2 with one that much higher, by up to 23% of the barrier. ", "doubts": ["Some of these results are doubtful; see the notes after them."], "host": {"name": "Ni₃Si", "structure": "Cu₃Au type", "space_group": "Pm-3m (221)", "r²SCAN lattice constants, Å": [3.464, 3.464, 3.464], "r²SCAN bulk modulus, GPa": 240, "supercell": "108 sites, at least 10.39 Å from their images", "formation energy, eV per atom": {"r²SCAN": -0.43, "PBEsol": -0.53, "RPBE": -0.43, "optB86b-vdW": -0.45}, "r²SCAN mean Bader charges, e": {"Ni": -0.16, "Si": 0.47}, "r²SCAN chemical potentials, in eV from the pure elements'": {"Ni-rich": {"Ni": 0.0, "Si": -1.74}, "Si-rich": {"Ni": -0.58, "Si": 0.0}}}, "values": {"migration barrier, eV": {"r²SCAN": 2.01, "PBEsol": 1.99, "RPBE": 1.73, "optB86b-vdW": 1.81}, "solution energy, eV": {"r²SCAN": 4.28, "PBEsol": 4.24, "RPBE": 3.56, "optB86b-vdW": 3.79}, "highest saddle over the guest's own element, eV": {"r²SCAN": 6.29, "PBEsol": 6.23, "RPBE": 5.29, "optB86b-vdW": 5.6}, "directions": "That barrier is for travel in all three dimensions.", "agreement": "r²SCAN, PBEsol, RPBE and optB86b-vdW put the migration barrier from 1.73 to 2.01 eV, a spread of 14% of r²SCAN's value."}, "rates": {"about": "Each is log₁₀ of a rate in s⁻¹, as ν exp(−E/kT) with that functional's energy. ν is 3.5 THz, the frequency in a sine-shaped well of the limiting hop's r²SCAN height, length and mass. That leaves out the entropy and the number of equivalent hops, which can add two or more decades, and an error of 0.1 eV is 0.75 decades at 400 °C.", "one interstitial's passages over the highest saddle": {"100 °C": {"r²SCAN": -14.6, "PBEsol": -14.3, "RPBE": -10.8, "optB86b-vdW": -11.9}, "400 °C": {"r²SCAN": -2.5, "PBEsol": -2.4, "RPBE": -0.4, "optB86b-vdW": -1.0}, "800 °C": {"r²SCAN": 3.1, "PBEsol": 3.2, "RPBE": 4.4, "optB86b-vdW": 4.0}}}, "the lowest form, in r²SCAN": {"form": "The guest is on a site of Ni, 0.19 Å from its centre. Empty or shared site: Ni (2.3 Å from the guest). An atom of Ni (2.5 Å from the guest) lies off the sites, 2.09 Å from an atom of Ni. An atom of Ni (2.5 Å from the guest) lies off the sites, 2.09 Å from an atom of Ni.", "guest's nearest atoms' distances, Å": {"Ni": [2.52, 2.52, 2.52, 2.52, 2.52, 2.58, 2.59, 2.59, 2.61, 3.22, 3.26], "Si": [2.66, 2.66, 2.68, 2.68]}, "guest's Bader charge, e": 1.3, "guest's Bader volume, Å³": 11.6, "guest's moment, μB": 0.0, "relaxation volume, Å³": 27.8, "atoms around the guest (x y z from it, Å)": "Ni -1.88 1.63 0.40; Ni 1.88 1.63 0.39; Ni 0.00 1.61 1.94; Ni -1.05 1.56 -1.69; Ni 1.04 1.56 -1.69; Ni 0.00 -1.97 -1.66; Ni -1.75 -1.91 0.09; Ni 1.75 -1.91 0.09; Ni 0.00 -1.86 1.83; Si 1.96 -0.41 -1.76; Si -1.96 -0.41 -1.76; Si -1.83 -0.17 1.95; Si 1.83 -0.17 1.95; Ni 0.00 3.22 0.02; Ni 0.00 -0.13 -3.26; Ni -3.46 -0.17 0.11; Ni 3.46 -0.18 0.11"}, "the highest saddle, in r²SCAN": {"on a hop in which": "an atom of Ni moves 2.05 Å, an atom of Ni moves 1.71 Å and the guest moves 1.41 Å", "guest's nearest atoms' distances, Å": {"Ni": [2.18, 2.21, 2.24, 2.61, 2.69, 2.73, 2.8], "Si": [2.36, 2.78]}, "guest's Bader charge, e": 1.18, "guest's Bader volume, Å³": 11.6, "guest's moment, μB": 0.0, "relaxation volume, Å³": 32.0, "atoms around the guest (x y z from it, Å)": "Ni -1.18 1.65 -0.77; Ni 1.31 -1.40 -1.09; Ni 1.50 0.86 1.42; Si -1.05 -1.48 1.50; Ni 0.90 0.69 -2.35; Ni 1.07 2.41 -0.57; Ni -2.43 -1.11 -0.56; Si -0.80 -1.16 -2.39; Ni -2.49 0.63 1.12; Si -0.71 2.43 1.31; Ni 2.71 0.62 -0.67; Ni -0.74 0.58 2.77; Ni -0.74 -2.78 -0.60; Si 2.66 -1.17 1.10; Ni 0.94 -2.79 1.11; Ni 0.97 -1.11 2.82; Ni -2.56 0.59 -2.31"}, "path": {"about": "Energies here are r²SCAN's with the quicker settings, over form A, which is the lowest with the final ones. These hops can be repeated without end, and each round advances the guest by 2.0 Å along [1 -1 -1] on average.", "forms": {"A": {"energy, eV": 0.0, "form": "The guest is on a site of Ni, 0.19 Å from its centre. Empty or shared site: Ni (2.3 Å from the guest). An atom of Ni (2.5 Å from the guest) lies off the sites, 2.09 Å from an atom of Ni. An atom of Ni (2.5 Å from the guest) lies off the sites, 2.09 Å from an atom of Ni."}, "B": {"energy, eV": 0.57, "form": "The guest is on a site of Ni, 0.04 Å from its centre. Empty or shared site: Ni (3.5 Å from the guest). An atom of Ni (3.6 Å from the guest) lies off the sites, 2.03 Å from an atom of Ni. An atom of Ni (3.6 Å from the guest) lies off the sites, 2.03 Å from an atom of Ni."}, "C": {"energy, eV": 0.47, "form": "The guest is on a site of Ni, 0.07 Å from its centre. Empty or shared site: Ni (3.4 Å from the guest). An atom of Ni (2.4 Å from the guest) lies off the sites, 2.04 Å from an atom of Ni. An atom of Ni (4.4 Å from the guest) lies off the sites, 2.04 Å from an atom of Ni."}, "D": {"energy, eV": 2.05, "form": "The guest lies off the sites, 1.43 Å from the nearest. Empty or shared sites: Ni (1.4 Å from the guest), Ni (1.4 Å from the guest), Ni (1.4 Å from the guest). An atom of Ni (2.2 Å from the guest) lies off the sites, 2.14 Å from an atom of Si. An atom of Ni (2.2 Å from the guest) lies off the sites, 2.14 Å from an atom of Si. An atom of Ni (2.2 Å from the guest) lies off the sites, 2.15 Å from an atom of Si."}}, "hops": [{"from": "A", "to": "B", "in which": "an atom of Ni moves 2.17 Å, an atom of Ni moves 1.1 Å and an atom of Ni moves 1.09 Å", "top, eV": 1.68}, {"from": "B", "to": "C", "in which": "an atom of Ni moves 1.55 Å and an atom of Ni moves 1.52 Å", "top, eV": 0.89}, {"from": "C", "to": "B", "in which": "an atom of Ni moves 1.55 Å and an atom of Ni moves 1.52 Å", "top, eV": 0.89}, {"from": "B", "to": "D", "in which": "an atom of Ni moves 2.05 Å, an atom of Ni moves 1.71 Å and the guest moves 1.41 Å", "top, eV": 2.1}, {"from": "D", "to": "B", "in which": "an atom of Ni moves 2.05 Å, an atom of Ni moves 1.71 Å and the guest moves 1.41 Å", "top, eV": 2.1}, {"from": "B", "to": "A", "in which": "an atom of Ni moves 2.17 Å, an atom of Ni moves 1.1 Å and an atom of Ni moves 1.09 Å", "top, eV": 1.68}]}, "notes_on_the_results": {"doubts": ["With the quicker settings r²SCAN also found a structure 0.13 eV under the lowest interstitial, in which the defect has come apart or disordered the host. It isn't counted."]}, "run_times": ["r²SCAN relaxation of the perfect supercell, in our DFT code (108 atoms): 38 s on 16 vCPUs (AMD EPYC).", "r²SCAN single points at the full cutoff, on the fine mesh with a search for lower electronic states, and on the coarse mesh, in our DFT code, 4 runs (108 to 109 atoms): 40 to 80 s each on one H100.", "single points in PBEsol, RPBE, optB86b-vdW, in our DFT code, 2 runs (108 to 109 atoms): 28 to 44 s each on one H100.", "relaxations of a reference crystal or molecule in each functional, in our DFT code, 8 runs (1 to 8 atoms): 6 to 20 s each on 8 vCPUs (AMD EPYC).", "a search for forms and paths with the learned potential PET-MAD-S 1.6, which only proposes structures (109 atoms): 6,135 s on 8 vCPUs (AMD EPYC).", "a stretch of the search for the lowest path, which is many r²SCAN relaxations and elastic bands, in our DFT code (109 atoms): 460 s on one H100."]}